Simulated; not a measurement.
{"series": "Selective deposition: WCl₅ [tungsten pentachloride] on a layer of aniline on each surface", "what_changes": "the surface", "about": "These values are gathered from the members' own records, and the series may have further members that aren't given here. A pair of members is compared in the methods that have both. The methods disagree on it if two put it in opposite orders, each by more than any stated margin, and it's otherwise too close to tell if one is within that margin. Signs are counted likewise. A percentage is null where the mean size is within the margin. Agreement between methods doesn't show that they're right.", "quantities": [{"quantity": "the whole precursor's adsorption energy on the full layer, in eV", "methods_and_checks": ["Plane-wave PAW DFT on slabs in the DFT code. Learned potentials proposed the structures, r²SCAN+rVV10 converged them, and any other method is a single point on those. Energies have no zero-point terms. Each member has the fastest of its searched reactions, by transition-state theory at 250 °C and 10 Pa, so the sort can change along the series. A product can fall back until its by-product leaves, or until a further step uses it up, which is assumed to take a second. An H atom that splits off an arriving molecule on a metal is assumed not to return. The layer is one packing in a small periodic cell, on an ideal slab, and a missing molecule repeats in every cell. A real layer has a range of gaps, and boundaries and dirt, and can spread aside to make room. A co-reactant can also change it, as by hydrolysing a silane's remaining ligands. So these numbers don't say whether a real film grows. No barrier in a layer has been checked against a measurement. Forty cases on layers were searched again, from another seed and with twice the effort. In r²SCAN+rVV10, 76 bound states moved by 0.06 eV on average (5% of the binding), and three were lower by 0.2 to 0.9 eV. 126 reactions' tops moved by 0.15 eV (13% of their mean distance from the gas's level): 12 were lower by 0.2 to 1.3 eV, and 14 higher by 0.2 to 1.0. So the fastest rate at 250 °C moved over a hundredfold on 17 of 75 faces. Both searches share their potentials and their rules for sites, and can miss the same path. These are calculated steps on ideal slabs, and no forecast of whether or where a film grows, even where the methods agree. A rule that we built on such steps called 22 of 50 published cases of selective deposition rightly (44%), where always saying “no selectivity” gets 25."], "members": [{"member": "amorphous Al₂O₃ with 7.2 OH per nm²", "r²SCAN+rVV10": -0.44, "rev-vdW-DF2": -0.42, "optB88-vdW": -0.59, "HSE06-D3(BJ)": -0.5}, {"member": "bare W(110)", "note": "It's held by a transfer of charge, with no bond, and so this depends on its coverage.", "r²SCAN+rVV10": -1.73, "rev-vdW-DF2": -1.41, "optB88-vdW": -1.64}]}, {"quantity": "the energy of the fastest reaction's top on the full layer, from the reactants, in eV", "methods_and_checks": ["Plane-wave PAW DFT on slabs in the DFT code. Learned potentials proposed the structures, r²SCAN+rVV10 converged them, and any other method is a single point on those. Energies have no zero-point terms. Each member has the fastest of its searched reactions, by transition-state theory at 250 °C and 10 Pa, so the sort can change along the series. A product can fall back until its by-product leaves, or until a further step uses it up, which is assumed to take a second. An H atom that splits off an arriving molecule on a metal is assumed not to return. The layer is one packing in a small periodic cell, on an ideal slab, and a missing molecule repeats in every cell. A real layer has a range of gaps, and boundaries and dirt, and can spread aside to make room. A co-reactant can also change it, as by hydrolysing a silane's remaining ligands. So these numbers don't say whether a real film grows. No barrier in a layer has been checked against a measurement. Forty cases on layers were searched again, from another seed and with twice the effort. In r²SCAN+rVV10, 76 bound states moved by 0.06 eV on average (5% of the binding), and three were lower by 0.2 to 0.9 eV. 126 reactions' tops moved by 0.15 eV (13% of their mean distance from the gas's level): 12 were lower by 0.2 to 1.3 eV, and 14 higher by 0.2 to 1.0. So the fastest rate at 250 °C moved over a hundredfold on 17 of 75 faces. Both searches share their potentials and their rules for sites, and can miss the same path. These are calculated steps on ideal slabs, and no forecast of whether or where a film grows, even where the methods agree. A rule that we built on such steps called 22 of 50 published cases of selective deposition rightly (44%), where always saying “no selectivity” gets 25."], "members": [{"member": "amorphous Al₂O₃ with 7.2 OH per nm²", "note": "[C₆H₆N]* + WCl₅ → Cl* + [C₆H₆N]WCl₄, where the inhibitor's group is in square brackets.", "r²SCAN+rVV10": 1.86, "rev-vdW-DF2": 2.12, "optB88-vdW": 1.91, "HSE06-D3(BJ)": 1.87}]}, {"quantity": "the whole precursor's adsorption energy on the layer with one molecule missing, in eV", "methods_and_checks": ["Plane-wave PAW DFT on slabs in the DFT code. Learned potentials proposed the structures, r²SCAN+rVV10 converged them, and any other method is a single point on those. Energies have no zero-point terms. Each member has the fastest of its searched reactions, by transition-state theory at 250 °C and 10 Pa, so the sort can change along the series. A product can fall back until its by-product leaves, or until a further step uses it up, which is assumed to take a second. An H atom that splits off an arriving molecule on a metal is assumed not to return. The layer is one packing in a small periodic cell, on an ideal slab, and a missing molecule repeats in every cell. A real layer has a range of gaps, and boundaries and dirt, and can spread aside to make room. A co-reactant can also change it, as by hydrolysing a silane's remaining ligands. So these numbers don't say whether a real film grows. No barrier in a layer has been checked against a measurement. Forty cases on layers were searched again, from another seed and with twice the effort. In r²SCAN+rVV10, 76 bound states moved by 0.06 eV on average (5% of the binding), and three were lower by 0.2 to 0.9 eV. 126 reactions' tops moved by 0.15 eV (13% of their mean distance from the gas's level): 12 were lower by 0.2 to 1.3 eV, and 14 higher by 0.2 to 1.0. So the fastest rate at 250 °C moved over a hundredfold on 17 of 75 faces. Both searches share their potentials and their rules for sites, and can miss the same path. These are calculated steps on ideal slabs, and no forecast of whether or where a film grows, even where the methods agree. A rule that we built on such steps called 22 of 50 published cases of selective deposition rightly (44%), where always saying “no selectivity” gets 25."], "members": [{"member": "amorphous Al₂O₃ with 7.2 OH per nm²", "r²SCAN+rVV10": -0.68, "rev-vdW-DF2": -0.56, "optB88-vdW": -0.81, "HSE06-D3(BJ)": -0.8}, {"member": "bare W(110)", "r²SCAN+rVV10": -5.02, "rev-vdW-DF2": -4.63, "optB88-vdW": -4.54}]}, {"quantity": "the energy of the fastest reaction's top on the layer with one molecule missing, from the reactants, in eV", "methods_and_checks": ["Plane-wave PAW DFT on slabs in the DFT code. Learned potentials proposed the structures, r²SCAN+rVV10 converged them, and any other method is a single point on those. Energies have no zero-point terms. Each member has the fastest of its searched reactions, by transition-state theory at 250 °C and 10 Pa, so the sort can change along the series. A product can fall back until its by-product leaves, or until a further step uses it up, which is assumed to take a second. An H atom that splits off an arriving molecule on a metal is assumed not to return. The layer is one packing in a small periodic cell, on an ideal slab, and a missing molecule repeats in every cell. A real layer has a range of gaps, and boundaries and dirt, and can spread aside to make room. A co-reactant can also change it, as by hydrolysing a silane's remaining ligands. So these numbers don't say whether a real film grows. No barrier in a layer has been checked against a measurement. Forty cases on layers were searched again, from another seed and with twice the effort. In r²SCAN+rVV10, 76 bound states moved by 0.06 eV on average (5% of the binding), and three were lower by 0.2 to 0.9 eV. 126 reactions' tops moved by 0.15 eV (13% of their mean distance from the gas's level): 12 were lower by 0.2 to 1.3 eV, and 14 higher by 0.2 to 1.0. So the fastest rate at 250 °C moved over a hundredfold on 17 of 75 faces. Both searches share their potentials and their rules for sites, and can miss the same path. These are calculated steps on ideal slabs, and no forecast of whether or where a film grows, even where the methods agree. A rule that we built on such steps called 22 of 50 published cases of selective deposition rightly (44%), where always saying “no selectivity” gets 25."], "members": [{"member": "amorphous Al₂O₃ with 7.2 OH per nm²", "note": "[C₆H₆N]* + WCl₅ → Cl* + [C₆H₆N]WCl₄, where the inhibitor's group is in square brackets.", "r²SCAN+rVV10": -0.16, "rev-vdW-DF2": 0.04, "optB88-vdW": -0.28, "HSE06-D3(BJ)": -0.17}, {"member": "bare W(110)", "note": "WCl₅ → WCl₄* + Cl*. It's taken to have no barrier, which DFT didn't test."}]}]}